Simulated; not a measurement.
{"material": "Fm-3m Cu(100) on I4/mmm Sr₂ZnN₂(001)", "family": "metals on semiconductors and insulators", "design": {"substrate": "Sr2ZnN2", "film": "Cu", "fit": 1}, "method": "One abrupt interface between two stoichiometric slabs in vacuum, at 0 K, with the film strained to the substrate. Indices are on the axes of each space group's standard setting. Each crystal was relaxed beforehand in r²SCAN+rVV10 in VASP. The learned potential PET-MAD ranked its faces and endings, and with D3 chose the arrangement, and but for magnetic metals and some other magnets set the film's thinning and inner displacements and each slab's far face, which DFT holds as they are. r²SCAN+rVV10 in our DFT code (PAW, 480 eV, dipole correction) relaxed up to 6 Å on each side of the interface, and the same atoms of each slab alone, for up to three pairs of endings. The values are those of the pair with the highest work of separation less the cost of its two cuts, which is the potential's less what the bare slabs gain in DFT. Band edges are those of the unstrained bulk crystals in HSE06, plus any spin–orbit shift from r²SCAN in VASP, lined up by the atoms' potentials in each slab's middle, and followed to the interface along any field there.", "check_against_measurements": {"summary": "The barriers were compared with published measurements on 249 pairs, whatever face was measured and with a pair's two barriers related by its measured gap, and were 0.45 eV off for electrons and 0.53 for holes (root mean square), with the largest misses on wide gaps. Their differences between two substrates under one metal beat predicting none, though for electrons only narrowly without the gaps of over 5 eV, but those between two metals on one substrate didn't: they were 0.44 eV off against 0.38, though 70% of those measured at 0.2 eV or more had the right sign. The works were compared with those of 62 pairs, mostly from liquid drops on ceramics or glass and then raised by 28% (the median by which the solid metals' calculated surface energies exceed their liquids' measured surface tensions), and were 0.76 J/m² too high on average, most of all on nitrides, SiC and diamond, and their differences were worse than predicting none (1.04 against 0.54 J/m²). The dipole is unchecked. Where two metals' barriers were calculated to differ by 0.65 eV or more, the measured difference was typically a third of that, so a ranking of metals is the calculation's, and may not hold in real contacts. The 25 electron barriers that were calculated at 0.6 eV or less, with 1.5 eV or more for holes, were 0.5 eV too low on average. About a fifth of the library was added after this comparison: most of its magnets, ordered alloys and semimetals, every crystal of over 24 atoms, and those with Pr, Nd or a noble gas. Eleven electron barriers with those metals, seven of them Cr's, were then 0.77 eV off, or 0.43 without Cr on BN, which was 2.2 eV too low. Three more were stopped unfinished.", "properties": {"electron barrier": {"bar": "missed, with an error in a change of substrate of 0.63 eV, against a bar of 0.40 and 1.31 for predicting no change", "least_change_taken_as_resolved": "0.65 eV"}, "hole barrier": {"bar": "missed, with an error in a change of substrate of 0.80 eV, against a bar of 0.40 and 1.71 for predicting no change", "least_change_taken_as_resolved": "0.8 eV"}}, "failed": {"a barrier's change between two metals on one substrate": "an error of 0.44 eV, against a bar of 0.40 and 0.38 for predicting no change", "work of separation": "an error in a change of 1.04 J/m², against a bar of 0.45 and 0.54 for predicting no change"}}, "warnings": ["Nothing tests how far the two crystals would react in time, or whether this interface could be grown. Other faces, endings or oxygen contents can give very different values."], "caution": "Some of these results are doubtful; see the notes after them.", "substrate": {"formula": "Sr2ZnN2", "space_group": "I4/mmm", "lattice_lengths_A": [3.841, 3.841, 12.784], "face": "(001)", "cells_in_the_ending": 1, "outer_planes_before_relaxing": "SrN, Zn at 2.0 Å", "on_the_relaxed_bare_face": "each element's outermost atom lies at a depth of 0.0 Å for Sr, 0.2 Å for N and 2.1 Å for Zn", "hse06_gap_eV": 1.62, "r2scan_rvv10_gap_without_spin_orbit_coupling_eV": 1.08, "spin_orbit_coupling_included": true, "bare_ionisation_energy_eV": 2.22, "bare_electron_affinity_eV": 0.6}, "film": {"formula": "Cu", "space_group": "Fm-3m", "lattice_lengths_A": [3.569, 3.569, 3.569], "face": "(100)", "cells_in_the_ending": 1, "outer_planes_before_relaxing": "Cu, Cu at 1.8 Å", "note": "The lattice lengths are the unstrained crystal's, and the bare levels the strained film's.", "bare_work_function_eV": 4.56}, "fit": "9 cells of Cu(100) on 4 of Sr₂ZnN₂(001), with [01-1] along [010], in 59.0 Å² and 143 atoms; the film is strained by +1.5% and +1.5% in the plane and −2.1% along its normal", "values": {"electron_barrier_eV": 0.55, "hole_barrier_eV": 1.07, "work_of_separation_J_per_m2": 1.31, "shortest_distance_across_A": 1.96, "interface_dipole_eV": 3.41}, "standard_errors": {}, "definitions": {"electron_barrier_eV": "The substrate's conduction edge less the Fermi level.", "hole_barrier_eV": "The Fermi level less the substrate's valence edge.", "work_of_separation_J_per_m2": "The energy to part the interface into two relaxed slabs, with the film still strained.", "shortest_distance_across_A": "The shortest distance between an atom of the substrate and one of the film.", "interface_dipole_eV": "How far joining raises the film's levels against the substrate's, from where a common vacuum level puts them."}, "search": ["the learned potential PET-MAD, with D3's dispersion, relaxed 32 placings, and has a work of separation of 1.46 J/m² for this one", "Sr₂ZnN₂ ends, before relaxing and in one cell of its face, in SrN, Zn at 2.0 Å"], "other_endings": [], "bonding": "shortest distance across 1.96 Å (Cu–N, the film's atom first); contacts within 1.17 times their covalent radii and 0.7 Å of both atoms' shortest: Cu–N 6.8 per nm² at 1.96–1.97 Å, Cu–Sr 10.2 per nm² at 2.76–3.03 Å", "structure": {"cell_A": [[7.682, 0.0, 0.0], [0.0, 7.682, 0.0], [0.0, 0.0, 50.4]], "symbols": "Sr N Zn N Sr Sr N Zn N Sr Sr N Zn N Sr Sr N Zn N Sr Sr N Zn N Sr Sr N Zn N Sr Sr N Zn N Sr Sr N Zn N Sr Sr N Zn N Sr Sr N Zn N Sr Sr N Zn N Sr Sr N Zn N Sr Sr N Zn N Sr Sr N Zn N Sr Sr N Zn N Sr Sr N Zn N Sr Cu Cu Cu Cu Cu Cu Cu Cu Cu Cu Cu Cu Cu Cu Cu Cu Cu Cu Cu Cu Cu Cu Cu Cu Cu Cu Cu Cu Cu Cu Cu Cu Cu Cu Cu Cu Cu Cu Cu Cu Cu Cu Cu Cu Cu Cu Cu Cu Cu Cu Cu Cu Cu Cu Cu Cu Cu Cu Cu Cu Cu Cu Cu", "substrate_atoms": 80, "positions_from_the_learned_potential_A": [[3.85, 3.84, 7.25], [1.92, 1.92, 7.54], [1.92, 1.92, 9.36], [1.92, 1.92, 11.18], [3.84, 3.84, 11.36], [1.92, 1.92, 13.71], [3.84, 3.84, 13.9], [3.84, 3.84, 15.73], [3.84, 3.84, 17.56], [1.92, 1.92, 17.75], [3.84, 3.84, 20.1], [1.92, 1.92, 20.3], [1.92, 1.92, 22.12], [1.92, 1.92, 23.95], [3.84, 3.84, 24.14], [1.92, 1.92, 26.47], [3.84, 3.84, 26.69], [0.02, 7.67, 28.5], [0.0, 0.02, 30.32], [1.93, 1.93, 30.45], [3.85, 0.0, 7.25], [1.92, 5.76, 7.54], [1.92, 5.76, 9.36], [1.92, 5.76, 11.18], [3.84, 7.68, 11.36], [1.92, 5.76, 13.71], [3.84, 7.68, 13.9], [3.84, 7.68, 15.73], [3.84, 7.68, 17.56], [1.92, 5.76, 17.75], [3.84, 7.68, 20.1], [1.92, 5.76, 20.3], [1.92, 5.76, 22.12], [1.92, 5.76, 23.95], [3.84, 7.68, 24.14], [1.92, 5.76, 26.47], [3.84, 7.68, 26.69], [0.02, 3.86, 28.5], [0.0, 3.84, 30.32], [1.93, 5.76, 30.61], [0.01, 3.84, 7.25], [5.77, 1.92, 7.54], [5.76, 1.92, 9.36], [5.76, 1.92, 11.18], [7.68, 3.84, 11.36], [5.76, 1.92, 13.71], [7.68, 3.84, 13.9], [7.68, 3.84, 15.73], [7.68, 3.84, 17.56], [5.76, 1.92, 17.75], [7.68, 3.84, 20.1], [5.76, 1.92, 20.3], [5.76, 1.92, 22.12], [5.76, 1.92, 23.95], [7.68, 3.84, 24.14], [5.76, 1.92, 26.45], [7.68, 3.84, 26.69], [3.83, 7.67, 28.5], [3.86, 0.02, 30.32], [5.77, 1.93, 30.24], [0.01, 0.0, 7.25], [5.77, 5.76, 7.54], [5.76, 5.76, 9.36], [5.76, 5.76, 11.18], [7.68, 7.68, 11.36], [5.76, 5.76, 13.71], [7.68, 7.68, 13.9], [7.68, 7.68, 15.73], [7.68, 7.68, 17.56], [5.76, 5.76, 17.75], [7.68, 7.68, 20.1], [5.76, 5.76, 20.3], [5.76, 5.76, 22.12], [5.76, 5.76, 23.95], [7.68, 7.68, 24.14], [5.76, 5.76, 26.47], [7.68, 7.68, 26.69], [3.83, 3.86, 28.5], [3.87, 3.84, 30.32], [5.78, 5.77, 30.45], [7.06, 5.78, 43.15], [0.65, 4.5, 41.47], [7.06, 5.78, 39.73], [0.66, 4.5, 38.01], [6.99, 5.78, 36.25], [0.55, 4.39, 34.69], [6.99, 5.78, 33.23], [1.94, 5.78, 43.15], [3.22, 4.5, 41.47], [1.94, 5.78, 39.73], [3.22, 4.5, 38.01], [1.94, 5.78, 36.26], [3.33, 4.39, 34.69], [1.94, 5.78, 33.37], [4.5, 5.78, 43.15], [5.78, 4.5, 41.47], [4.5, 5.78, 39.73], [5.78, 4.5, 38.01], [4.57, 5.78, 36.25], [5.78, 3.99, 34.36], [4.57, 5.78, 33.23], [7.06, 3.22, 43.15], [0.65, 1.94, 41.47], [7.06, 3.22, 39.73], [0.66, 1.94, 38.01], [7.02, 3.19, 36.35], [0.15, 1.94, 34.36], [7.44, 3.6, 32.24], [1.94, 3.22, 43.15], [3.22, 1.94, 41.47], [1.94, 3.22, 39.73], [3.22, 1.94, 38.01], [1.93, 3.15, 36.25], [3.72, 1.94, 34.36], [1.93, 3.15, 33.23], [4.5, 3.22, 43.15], [5.78, 1.94, 41.47], [4.5, 3.22, 39.73], [5.78, 1.94, 38.01], [4.53, 3.19, 36.35], [5.78, 1.93, 33.16], [4.1, 3.61, 32.24], [7.06, 0.66, 43.15], [0.65, 7.06, 41.47], [7.06, 0.66, 39.73], [0.66, 7.06, 38.01], [7.02, 0.69, 36.35], [0.55, 7.17, 34.69], [7.45, 0.26, 32.24], [1.94, 0.66, 43.15], [3.22, 7.06, 41.47], [1.94, 0.66, 39.73], [3.22, 7.06, 38.01], [1.94, 0.73, 36.25], [3.33, 7.17, 34.69], [1.93, 0.73, 33.23], [4.5, 0.66, 43.15], [5.78, 7.06, 41.47], [4.5, 0.66, 39.73], [5.78, 7.06, 38.01], [4.53, 0.7, 36.35], [5.78, 7.56, 34.36], [4.1, 0.26, 32.24]], "relaxed_positions_A": [[3.85, 3.84, 7.25], [1.92, 1.92, 7.54], [1.92, 1.92, 9.36], [1.92, 1.92, 11.18], [3.84, 3.84, 11.36], [1.92, 1.92, 13.71], [3.84, 3.84, 13.9], [3.84, 3.84, 15.73], [3.84, 3.84, 17.56], [1.92, 1.92, 17.75], [3.84, 3.84, 20.1], [1.92, 1.92, 20.3], [1.92, 1.92, 22.12], [1.92, 1.92, 23.95], [3.84, 3.84, 24.14], [1.92, 1.92, 26.48], [3.84, 3.84, 26.68], [0.02, 7.67, 28.5], [-0.0, 0.02, 30.32], [1.93, 1.93, 30.49], [3.85, 0.0, 7.25], [1.92, 5.76, 7.54], [1.92, 5.76, 9.36], [1.92, 5.76, 11.18], [3.84, 7.68, 11.36], [1.92, 5.76, 13.71], [3.84, 7.68, 13.9], [3.84, 7.68, 15.73], [3.84, 7.68, 17.56], [1.92, 5.76, 17.75], [3.84, 7.68, 20.1], [1.92, 5.76, 20.3], [1.92, 5.76, 22.12], [1.92, 5.76, 23.95], [3.84, 7.68, 24.14], [1.92, 5.76, 26.48], [3.84, 7.68, 26.68], [0.02, 3.86, 28.5], [-0.0, 3.84, 30.32], [1.93, 5.77, 30.59], [0.01, 3.84, 7.25], [5.77, 1.92, 7.54], [5.76, 1.92, 9.36], [5.76, 1.92, 11.18], [7.68, 3.84, 11.36], [5.76, 1.92, 13.71], [7.68, 3.84, 13.9], [7.68, 3.84, 15.73], [7.68, 3.84, 17.56], [5.76, 1.92, 17.75], [7.68, 3.84, 20.1], [5.76, 1.92, 20.3], [5.76, 1.92, 22.12], [5.76, 1.92, 23.95], [7.68, 3.84, 24.14], [5.76, 1.92, 26.46], [7.69, 3.84, 26.68], [3.83, 7.67, 28.5], [3.86, 0.02, 30.32], [5.77, 1.93, 30.26], [0.01, 0.0, 7.25], [5.77, 5.76, 7.54], [5.76, 5.76, 9.36], [5.76, 5.76, 11.18], [7.68, 7.68, 11.36], [5.76, 5.76, 13.71], [7.68, 7.68, 13.9], [7.68, 7.68, 15.73], [7.68, 7.68, 17.56], [5.76, 5.76, 17.75], [7.68, 7.68, 20.1], [5.76, 5.76, 20.3], [5.76, 5.76, 22.12], [5.76, 5.76, 23.95], [7.68, 7.68, 24.14], [5.76, 5.76, 26.48], [7.68, 7.68, 26.68], [3.83, 3.86, 28.5], [3.86, 3.84, 30.32], [5.77, 5.77, 30.49], [7.06, 5.78, 43.26], [0.65, 4.5, 41.57], [7.06, 5.78, 39.83], [0.65, 4.5, 38.12], [6.99, 5.78, 36.31], [0.56, 4.4, 34.73], [6.98, 5.77, 33.27], [1.93, 5.78, 43.26], [3.21, 4.5, 41.57], [1.94, 5.78, 39.83], [3.22, 4.5, 38.12], [1.94, 5.78, 36.33], [3.31, 4.4, 34.73], [1.94, 5.78, 33.35], [4.5, 5.78, 43.26], [5.78, 4.5, 41.57], [4.5, 5.78, 39.83], [5.78, 4.5, 38.12], [4.56, 5.78, 36.31], [5.78, 3.96, 34.38], [4.58, 5.77, 33.28], [7.06, 3.22, 43.26], [0.65, 1.94, 41.57], [7.06, 3.22, 39.83], [0.65, 1.94, 38.12], [7.02, 3.19, 36.4], [0.12, 1.94, 34.38], [7.47, 3.63, 32.26], [1.93, 3.22, 43.26], [3.21, 1.94, 41.57], [1.94, 3.22, 39.83], [3.22, 1.94, 38.12], [1.93, 3.15, 36.31], [3.74, 1.94, 34.38], [1.93, 3.14, 33.27], [4.5, 3.22, 43.26], [5.78, 1.94, 41.57], [4.5, 3.22, 39.83], [5.78, 1.94, 38.12], [4.53, 3.19, 36.4], [5.77, 1.93, 33.12], [4.08, 3.63, 32.26], [7.06, 0.66, 43.26], [0.65, 7.06, 41.57], [7.06, 0.66, 39.83], [0.65, 7.06, 38.12], [7.02, 0.69, 36.4], [0.56, 7.15, 34.73], [7.47, 0.23, 32.26], [1.93, 0.66, 43.26], [3.21, 7.06, 41.57], [1.94, 0.66, 39.83], [3.22, 7.06, 38.12], [1.93, 0.72, 36.31], [3.31, 7.16, 34.73], [1.93, 0.74, 33.28], [4.5, 0.66, 43.26], [5.78, 7.06, 41.57], [4.5, 0.66, 39.83], [5.78, 7.06, 38.12], [4.53, 0.69, 36.4], [5.78, 7.58, 34.38], [4.07, 0.23, 32.26]], "largest_force_eV_per_A": 0.055}, "notes_on_the_results": {"known_limit": "Against measurements of liquid metals on crystals with a gap, this method's works of separation did worse than predicting no change. They are those of ideal, clean faces, and can be many times the measured ones, above all on diamond, SiC and nitrides. Our DFT code often warns that a k-mesh, which is shifted off Γ, lacks the crystal's symmetry. For 107 bulk crystals with that warning, the HSE06 gaps were within 0.1 eV of VASP's. Its effect on the slabs is untested. ", "warnings": ["The slab of Sr₂ZnN₂ carries a field, by which its levels are put 0.29 eV lower at the interface than in its middle. The values are less sure for that.", "Alone, the slab of Sr₂ZnN₂ has states deep in its gap, as a face that isn't fully reconstructed does. Its bare levels, the dipole and the work may therefore be far from a real surface's, and so may the line-up where the crystals hardly bond.", "The joined cell has rearranged, moving an atom of Cu in Cu by 1.5 Å, and another search could end elsewhere."]}, "run_times": ["structure search with the learned potential PET-MAD and D3 (143 atoms): 272 s on 16 vCPUs (AMD EPYC).", "r²SCAN+rVV10 potentials and edges of a bulk crystal in our DFT code (5 atoms): 4 s on 16 vCPUs (AMD EPYC).", "HSE06 band edges of a bulk crystal in our DFT code (5 atoms): 6 s on 16 vCPUs (AMD EPYC).", "r²SCAN+rVV10 relaxation of a slab in our DFT code, 3 runs (63 to 143 atoms): 83 to 500 s each on 16 vCPUs (AMD EPYC, Intel Xeon).", "r²SCAN+rVV10 single point of a slab in our DFT code (143 atoms): 5,107 s on 16 vCPUs (AMD EPYC).", "r²SCAN+rVV10 single point of a slab in our DFT code, 2 runs (63 to 80 atoms): 65 to 68 s each on 16 vCPUs (AMD EPYC)."]}